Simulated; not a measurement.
{"series": "Pairs of C on a site of O with a defect on a site of O in β-Ga2O3, at the charge -1", "what_changes": "the partner", "about": "These values are gathered from the members' own records, and the series may have further members that aren't given here. A pair of members is compared in the methods that have both. The methods disagree on it if two put it in opposite orders, each by more than any stated margin, and it's otherwise too close to tell if one is within that margin. Signs are counted likewise. A percentage is null where the mean size is within the margin. Agreement between methods doesn't show that they're right.", "quantities": [{"quantity": "the relaxation volume with the Fermi level tied to the valence band's edge, in Å³", "methods_and_checks": ["Plane-wave PAW DFT, from supercells' stresses, with each method on its own lattice. Against measurements, and as a share of their mean size, HSE06 missed the volumes of 12 dopants in Si, Ge, GaAs and diamond by 20% on average, the pressure shifts of 16 levels in Si, Ge, GaAs and InP by 19%, and the traceless dipoles of 6 defects in Si and diamond by 26%, with every clear sign right. Most of those levels' shifts are largely the band's own. No other host was checked, and so no oxide or nitride."], "members": [{"member": "C on a site of O", "HSE06": 8.2, "DD-r²SCAN": 8.4, "r²SCAN": 8.3}, {"member": "Cl on a site of O", "HSE06": 20.2, "DD-r²SCAN": 19.9, "r²SCAN": 20.3}, {"member": "F on a site of O", "HSE06": 12.4, "DD-r²SCAN": 11.9, "r²SCAN": 12.1}, {"member": "N on a site of O", "HSE06": 5.9, "DD-r²SCAN": 6.1, "r²SCAN": 6.2}], "agreement": {"margin": 0.7, "all methods": {"on_each_member's_sign": {"agree": 4, "disagree": 0}, "on_each_pair's_order": {"agree": 6, "disagree": 0}}, "DD-r²SCAN against HSE06": {"on_each_member's_sign": {"agree": 4, "disagree": 0}, "on_each_pair's_order": {"agree": 6, "disagree": 0}, "mean_difference": -0.1, "mean_absolute_difference_as_percent_of_the_mean_size": 2.6, "mean_absolute_difference_in_changes_between_members_as_percent_of_their_mean_size": 5.5}, "r²SCAN against HSE06": {"on_each_member's_sign": {"agree": 4, "disagree": 0}, "on_each_pair's_order": {"agree": 6, "disagree": 0}, "mean_difference": 0.05, "mean_absolute_difference_as_percent_of_the_mean_size": 1.7, "mean_absolute_difference_in_changes_between_members_as_percent_of_their_mean_size": 3.8}}}]}